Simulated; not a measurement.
{"material": "amorphous Si₃₂La₂₈Al₂₄Mg₁₆ oxide", "family": "silicate, aluminate and oxynitride glasses", "design": {"Al": 24, "Mg": 16, "Sr": 0, "La": 28, "Y": 0, "Sc": 0, "Ta": 0, "Ti": 0, "nitrogen": 0}, "nominal_atomic_percent": {"Si": 12.4, "La": 10.85, "Al": 9.3, "Mg": 6.2, "O": 61.24}, "method": "One small cell of this glass, which a learned potential quenched from the melt. r²SCAN in the DFT code relaxed the atoms without spin, in a cell whose volume the potential had set, and HSE06 was run on the result. A gap lies between a cell's highest filled and lowest empty levels at Γ, so tail and defect states count. The formation energy is from the elements' crystals and O₂ and N₂ molecules, with no correction. The quench is many orders of magnitude faster than any real melt's, and the glass has no hydrogen or pores, so a deposited film may be denser or lighter. This composition may crystallise or unmix when it is really melted.", "check_against_measurements": "None of these values has been checked against measurements.", "atoms_in_the_cell": {"Al": 7, "La": 9, "Mg": 5, "O": 49, "Si": 10}, "shows_crystalline_order": false, "formation_energy_ev_per_atom": -3.248, "r2scan_gap_ev": 4.35, "hse06_gap_ev": 5.492, "relaxation": {"converged": true, "steps": 6, "energy_change_ev": -0.089, "largest_force_left_ev_per_angstrom": 0.039}, "structure_from_the_learned_potential": {"cubic_cell_side_angstrom": 10.345, "positions_angstrom": {"Al": [[1.926, 6.955, 9.669], [6.391, 8.356, 2.277], [4.875, 6.873, 8.317], [5.616, 10.221, 8.454], [4.712, 3.672, 1.242], [8.53, 0.126, 7.34], [9.388, 5.223, 6.345]], "La": [[1.163, 8.677, 5.051], [9.288, 6.785, 1.336], [6.943, 2.771, 6.088], [6.165, 6.177, 4.401], [8.852, 0.191, 0.586], [2.888, 6.282, 2.338], [7.814, 3.276, 2.332], [1.42, 2.678, 6.737], [1.136, 3.213, 0.974]], "Mg": [[7.157, 8.082, 9.337], [4.191, 9.212, 3.503], [3.353, 4.328, 9.128], [2.761, 0.933, 9.36], [4.492, 2.644, 3.907]], "O": [[9.648, 4.659, 2.646], [4.888, 7.404, 2.667], [8.73, 2.393, 4.502], [7.405, 8.636, 0.842], [3.466, 6.303, 9.137], [5.389, 3.895, 9.965], [4.762, 0.65, 9.826], [6.215, 9.067, 4.067], [7.809, 4.893, 5.669], [3.373, 5.971, 4.721], [6.096, 1.447, 4.174], [2.283, 9.127, 2.887], [0.975, 5.847, 0.329], [3.289, 1.797, 5.284], [0.323, 0.467, 4.698], [2.986, 4.391, 7.059], [5.591, 4.167, 2.676], [5.217, 9.833, 1.876], [7.742, 4.889, 0.537], [0.72, 6.619, 3.577], [9.903, 1.694, 2.291], [7.406, 10.176, 8.674], [8.317, 0.078, 3.386], [4.93, 6.213, 6.712], [5.058, 0.688, 7.003], [9.681, 6.919, 6.588], [9.028, 1.814, 7.58], [2.468, 0.54, 7.422], [4.359, 1.998, 1.745], [2.374, 8.178, 0.508], [1.745, 0.44, 0.632], [6.366, 6.194, 9.063], [1.782, 4.168, 3.143], [7.459, 3.718, 8.51], [6.841, 1.443, 1.014], [5.003, 4.021, 5.352], [7.552, 7.039, 2.879], [9.856, 9.371, 7.272], [9.4, 2.63, 10.07], [5.371, 8.513, 8.494], [7.573, 0.181, 5.902], [2.105, 2.777, 9.123], [0.273, 4.557, 5.275], [9.873, 4.213, 7.773], [3.426, 9.485, 5.349], [9.037, 7.643, 9.164], [3.225, 4.422, 0.877], [1.205, 7.645, 8.255], [0.027, 8.988, 1.497]], "Si": [[6.753, 4.73, 9.637], [1.63, 9.346, 1.387], [6.993, 0.089, 4.391], [9.545, 1.168, 3.802], [0.502, 4.981, 3.724], [3.923, 5.122, 5.978], [10.002, 7.849, 7.892], [5.317, 0.848, 1.041], [9.003, 3.111, 8.599], [3.608, 0.503, 6.234]]}}, "structure_relaxed_by_dft": {"cubic_cell_side_angstrom": 10.345, "positions_angstrom": {"Al": [[1.931, 6.965, 9.667], [6.389, 8.359, 2.273], [4.875, 6.86, 8.337], [5.621, 10.214, 8.437], [4.694, 3.654, 1.234], [8.533, 0.131, 7.325], [9.391, 5.218, 6.353]], "La": [[1.155, 8.707, 5.006], [9.283, 6.775, 1.329], [6.938, 2.778, 6.116], [6.164, 6.23, 4.429], [8.864, 0.174, 0.596], [2.914, 6.281, 2.305], [7.801, 3.293, 2.352], [1.431, 2.675, 6.708], [1.13, 3.216, 0.978]], "Mg": [[7.162, 8.08, 9.336], [4.182, 9.222, 3.49], [3.325, 4.313, 9.124], [2.744, 0.903, 9.348], [4.498, 2.651, 3.914]], "O": [[9.643, 4.684, 2.674], [4.894, 7.411, 2.663], [8.74, 2.41, 4.506], [7.414, 8.645, 0.843], [3.474, 6.284, 9.166], [5.367, 3.917, 9.958], [4.763, 0.634, 9.812], [6.193, 9.079, 4.095], [7.807, 4.884, 5.685], [3.457, 5.938, 4.694], [6.113, 1.469, 4.166], [2.28, 9.149, 2.88], [0.992, 5.854, 0.337], [3.284, 1.785, 5.268], [0.306, 0.49, 4.711], [2.987, 4.383, 7.051], [5.542, 4.145, 2.685], [5.22, 9.839, 1.876], [7.734, 4.885, 0.544], [0.748, 6.637, 3.577], [9.884, 1.687, 2.292], [7.407, 10.171, 8.656], [8.306, 0.074, 3.397], [4.934, 6.188, 6.741], [5.053, 0.689, 6.992], [9.651, 6.925, 6.601], [9.034, 1.82, 7.566], [2.461, 0.544, 7.402], [4.336, 1.981, 1.715], [2.396, 8.186, 0.51], [1.71, 0.43, 0.609], [6.387, 6.186, 9.059], [1.776, 4.183, 3.135], [7.463, 3.701, 8.523], [6.837, 1.451, 1.008], [5.028, 3.983, 5.387], [7.549, 7.07, 2.909], [9.858, 9.374, 7.283], [9.424, 2.62, 10.064], [5.371, 8.504, 8.494], [7.573, 0.209, 5.897], [2.105, 2.755, 9.111], [0.286, 4.582, 5.28], [9.878, 4.217, 7.788], [3.426, 9.475, 5.349], [9.046, 7.661, 9.181], [3.199, 4.39, 0.872], [1.209, 7.646, 8.243], [0.035, 8.959, 1.5]], "Si": [[6.75, 4.718, 9.641], [1.628, 9.339, 1.374], [6.981, 0.101, 4.394], [9.523, 1.175, 3.803], [0.515, 5.005, 3.733], [3.953, 5.104, 5.982], [10.0, 7.852, 7.901], [5.317, 0.847, 1.026], [9.013, 3.106, 8.602], [3.601, 0.499, 6.227]]}}, "run_times": ["a learned potential's quench at 7 K/ps in LAMMPS, 4 melts to a run, 4 runs (397 to 400 atoms): 4,216 to 4,366 s each on 4 vCPUs (AMD EPYC).", "a learned potential's quench of 6 small cells in LAMMPS (80 atoms): 255 s on 4 vCPUs (AMD EPYC).", "r²SCAN relaxation, 6 runs (80 atoms): 41 to 71 s each on 16 vCPUs (AMD EPYC, Intel Xeon).", "r²SCAN single point, 6 runs (80 atoms): 6 to 23 s each on 16 vCPUs (AMD EPYC, Intel Xeon).", "HSE06 single point, 6 runs (80 atoms): 13 to 46 s each on 16 vCPUs (AMD EPYC, Intel Xeon)."]}